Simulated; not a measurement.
{"formula": "Y2Pt3AgSn4", "space_group": "P-4m2", "property": "Bader charges", "method": {"name": "r²SCAN, with Bader's analysis of the density", "program": "our DFT code", "known_error": "In our tests on over 100 crystals, our DFT code's and VASP's mean charges of an element differed by 0.01 e in the median, and by about 0.3 e at most, in perchlorates, where our DFT code's match a calculation with all the electrons."}, "notes": ["Sites are numbered by element in the order of the structure's list, and are given only where an element's atoms differ by 0.05 e or more.", "A Bader charge is not an oxidation state: in a salt it's usually smaller, and in an alloy it also counts how the atoms share the space.", "Our own script averages the atoms' charges, and gives any maximum of the density on a bond between two like atoms of a non-metal or metalloid to those atoms.", "Electrons between the atoms, as in an electride, count as an atom's unless the density has a maximum there.", "The values leave out spin–orbit coupling."], "structure": {"cell": {"a": 4.433, "c": 11.178}, "sites": [["Y", "2g", 0, 0.5, 0.241], ["Pt", "1a", 0, 0, 0], ["Pt", "2g", 0, 0.5, 0.633], ["Ag", "1b", 0.5, 0.5, 0], ["Sn", "1c", 0.5, 0.5, 0.5], ["Sn", "1d", 0, 0, 0.5], ["Sn", "2g", 0, 0.5, 0.8632]], "relaxed_in": "r²SCAN", "starting_structure": "a guess, made by putting other elements into a known structure and scaling its cell"}, "values": {"mean_charges_e": {"Y": 1.78, "Pt": -1.52, "Ag": -0.39, "Sn": 0.35}, "charges_of_unlike_sites_e": {"Pt1": -1.26, "Pt2": -1.65, "Sn1": 0.57, "Sn2": 0.56, "Sn3": 0.13}, "mean_basin_volumes_Å3": {"Y": 17.6, "Pt": 26.9, "Ag": 20.1, "Sn": 20.9}}, "ground_state": {"method": "r²SCAN", "program": "our DFT code", "energy_above_hull_meV_per_atom": 115, "magnetic_order": "none"}, "run_times": {"this_property": ["Our DFT code, r²SCAN single point with Bader charges (10 atoms, 384 k-points): 40 s on 4 vCPUs (AMD EPYC)."]}}